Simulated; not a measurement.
{"reaction": "WO2Cl2 + SiCl(CH3)3 → WO(Si(CH3)3(O))Cl3", "what": "Addition in the gas: the Si–Cl bond of SiCl(CH3)3 adds across W=O, with Cl going to W.", "abbreviations": {"Si(CH3)3(O)": "trimethylsiloxide, bound by O"}, "about": "One reaction of two uncharged molecules in the gas. The first is a precursor for atomic layer or chemical vapour deposition, a fragment of one or the product of its earlier exchanges, and the other a co-reactant, etchant, by-product or radical that it may meet. Such reactions run where doses overlap, and are only analogues of those on a surface. The reaction was listed by rule, so the same pair may react faster in another way, and its molecules may never have been made. Each is taken as a monomer, though some, such as BH3 and many of Al's, dimerise. Formulas show which atoms are joined, and no multiple bonds.", "method": {"program": "PySCF 2.15.1, in Gaussian basis sets with density fitting. Elements beyond Kr have scalar-relativistic core potentials, and lighter ones no relativity.", "search": "The learned potential OrbMol-v2 searched each molecule's shapes, conformers and spins. It sought the path from random guesses with the bonds half made, and by drawing the free molecules together, and followed each saddle down on both sides. Isomers of one complex are taken to interconvert freely.", "structures": "The lowest few forms of each molecule and the lowest path's saddles were relaxed in ωB97X-D3(BJ), in def2-TZVP with def2-SVP on C and H. So were that path's intermediates, and the reactants' complex and the deepest one where the potential binds them by over 34 kJ/mol, in one whole spin. That functional also gave the harmonic vibrations (by finite differences), the dipoles, the Mayer bond orders and the Hirshfeld charges, whose free atoms are spherical, spin-restricted Hartree–Fock ones.", "energies": "Single points on those structures in def2-TZVPD, with no counterpoise correction. ωB97M-V is the main method, and each molecule has the spin that is lowest in it. Open shells are unrestricted, and so is a singlet saddle, pair's complex or molecule with a partly filled d shell, where ωB97X-D3(BJ) finds that lower. Those states were tested for stability only in that functional, from which the others start. The d⁰ molecules of Cr, Ru and Os were tested too, unless a doubt says otherwise, but are taken as open shells only where all four functionals prefer that by 8 kJ/mol or more, since exact exchange favours it. Other singlet molecules are restricted and untested. r²SCAN has no exact exchange, and usually puts barriers too low. Spin–orbit coupling is left out, but for the levels of free O, OH and halogen atoms, which are from separate first-order PBE0 runs in our DFT code.", "thermal_terms": "Ideal gases at 1 bar, of rigid rotors with unscaled harmonic vibrations, each in one conformer. The entropy of modes under about 100 cm⁻¹ is damped by Grimme's formula. All the methods share these terms.", "rates": "Transition-state theory from the free reactants over each saddle, with Eckart's tunnelling. That is in series with their meeting, as hard spheres 5 Å across, and with the products' parting, by detailed balance with such a meeting (or for a single product, with its falling apart at kT/h). They're forward rates, in the limit of high pressure, with any complex in a steady state. An error of 10 kJ/mol changes one eightfold at 300 °C. The shared entropies' error can be tenfold too, and isn't in the spread."}, "known_errors": ["Against measurements on small molecules, ωB97M-V missed three of our five marks. Its reaction enthalpies are off by 7 kJ/mol on average (8%) in 27 cases with no transition metal, which passed, and by 20 (24%) in 14 with one, which missed. Its 16 rates of abstraction are off threefold on average, which passed. Its 12 other rates are off twentyfold, and their changes between like cases by 106%, which missed. The worst are its only two of transition metals: Ti(NMe2)4 with NH3 is ten million times too slow, for no known reason, and Fe(CO)4 with H2, which changes spin, 20,000 times too fast. Its 20 activation energies are off by 7 kJ/mol (42%), which missed. In that order CCSD(T), which lacks that Ti case, is off by 6%, 16%, elevenfold, eightfold and 21%. Four more cases have no calculated rate. Nearly all the rates are of silanes and germanes, and none is of Mo, W, Ru, Rh or Ir, nor of an exchange between centres, a silylation, an addition to an oxo or a transfer of O.", "In 47 random cases with a rate, most of them small, a separate search from other random starts gave one over ten times higher in 1 (2%), by 300,000 times, and over ten times lower in 2.", "DFT refines only the potential's lowest saddle for a stage, unless that fails. "], "molecules": {"WO2Cl2": {"spin": "singlet", "charges_e": ["W +0.78"], "dipole_D": 1.84, "symmetry_number": 2}, "SiCl(CH3)3": {"spin": "singlet", "reacting_bonds": ["Si–Cl 2.08 Å, order 1.09"], "charges_e": ["Si +0.39"], "dipole_D": 2.32, "symmetry_number": 3}, "WO(Si(CH3)3(O))Cl3": {"spin": "singlet", "reacting_bonds": ["W–Cl 2.30 Å, order 1.09", "Si–O 1.70 Å, order 0.88"], "charges_e": ["W +0.75", "Si +0.45"], "dipole_D": 4.68, "symmetry_number": 1}}, "the_parted_bond_in_the_product": "Si–Cl 4.91 Å, order 0.00", "reaction_enthalpy_at_298_K_kJ_mol": {"ωB97M-V": -69.2, "PW6B95-D3(BJ)": -74.1, "PBE0-D3(BJ)": -71.6, "r²SCAN-D4": -72.2, "range": "4.9 kJ/mol, 7% of their mean size", "signs": "agree"}, "of_which_zero_point_kJ_mol": 4.4, "reaction_entropy_at_298_K_J_mol_K": -172.3, "ωB97M-V_reaction_free_energy_at_1_bar_kJ_mol": {"100 °C": -3.8, "200 °C": 14.9, "300 °C": 33.6, "400 °C": 52.3}, "paths": [{"whole_spin": "singlet", "tries": 128, "path": "The lowest found. A lower one may exist.", "stages": [{"saddle_between": "the reactants' complex and the product, by descents on the potential, whose saddle is like this one", "imaginary_mode_cm-1": "184i", "enthalpy_over_the_free_reactants_at_298_K_kJ_mol": {"ωB97M-V": 59.5, "PW6B95-D3(BJ)": 54.5, "PBE0-D3(BJ)": 58.1, "r²SCAN-D4": 58.0, "range": "5.0 kJ/mol, 9% of their mean size", "signs": "agree"}, "of_which_zero_point_kJ_mol": 3.4, "entropy_at_298_K_J_mol_K": -181.9, "parting": ["Si–Cl 2.45 Å, order 0.52"], "forming": ["W–Cl 2.48 Å, order 0.58", "Si–O 2.00 Å, order 0.48"], "charge_on_the_first_reactants_atoms_e": -0.11, "structure_Å": "W 0.00 0.00 0.00; Cl -1.18 1.44 1.30; Cl -1.62 -1.62 0.16; O 0.52 1.13 -1.24; O 1.33 -0.39 0.95; C 2.32 -0.46 -4.18; H 2.93 0.16 -4.87; H 1.52 -0.93 -4.77; H 2.97 -1.26 -3.78; Si 1.65 0.67 -2.84; C 3.14 1.22 -1.87; H 4.02 1.30 -2.53; H 2.97 2.19 -1.37; H 3.37 0.48 -1.09; C 0.60 1.89 -3.78; H 1.07 2.11 -4.76; H 0.45 2.82 -3.23; H -0.39 1.44 -3.98; Cl 0.69 -1.40 -1.93"}], "lowest_complexes_found": [{"what": "the reactants' complex", "enthalpy_over_the_free_reactants_at_298_K_kJ_mol": {"ωB97M-V": -21.1, "PW6B95-D3(BJ)": -23.6, "PBE0-D3(BJ)": -20.7, "r²SCAN-D4": -17.8, "range": "5.8 kJ/mol, 28% of their mean size", "signs": "agree"}, "entropy_at_298_K_J_mol_K": -157.7, "parting": ["Si–Cl 2.12 Å, order 0.91"], "forming": ["W–Cl 3.00 Å, order 0.21", "Si–O 3.41 Å, order 0.00"], "charge_on_the_first_reactants_atoms_e": -0.11}]}], "rates": {"°C": [100, 200, 300, 400], "log10_rate_constant_cm3_per_molecule_and_s": {"ωB97M-V": [-24.4, -22.5, -21.3, -20.4], "PW6B95-D3(BJ)": [-23.7, -22.0, -20.8, -20.0], "PBE0-D3(BJ)": [-24.2, -22.4, -21.2, -20.3], "r²SCAN-D4": [-24.1, -22.4, -21.2, -20.3], "range": [0.7, 0.5, 0.5, 0.4]}, "ωB97M-V_log10_chance_per_collision": [-14.7, -13.0, -11.8, -10.9], "ωB97M-V_limited_at_300_°C_by": "a saddle", "ωB97M-V_tunnelling_factor_at_the_highest_saddle": [1.0, 1.0, 1.0, 1.0]}, "doubts": ["A single product has to lose its energy in collisions, so at a reactor's low pressure the rate can be far lower, or the product may fall apart in another way."], "run_times": ["search over shapes, conformers and spins, with the learned potential OrbMol-v2, 3 runs (5 to 19 atoms): 15 to 69 s each on 4 vCPUs (AMD EPYC, Intel Xeon).", "ωB97X-D3(BJ) relaxations and vibrations, and single points in four functionals, in PySCF, 2 runs (5 to 14 atoms): 180 to 279 s each on 8 vCPUs (AMD EPYC, Intel Xeon).", "ωB97X-D3(BJ) relaxations and vibrations, and single points in four functionals, in PySCF (19 atoms): 3,109 s on 16 vCPUs (AMD EPYC).", "search for a reaction's path, with the learned potential OrbMol-v2, 2 runs (19 atoms): 498 to 679 s each on 16 vCPUs (AMD EPYC).", "ωB97X-D3(BJ) saddle search and vibrations, and single points in four functionals, in PySCF (19 atoms): 1,603 s on 16 vCPUs (AMD EPYC).", "ωB97X-D3(BJ) relaxation of a complex, its vibrations, and single points in four functionals, in PySCF (19 atoms): 2,897 s on 16 vCPUs (Intel Xeon)."]}